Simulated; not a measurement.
{"formula": "Cd2Al2Se5", "space_group": "P2_1", "property": "Bader charges", "method": {"name": "r²SCAN+rVV10, with Bader's analysis of the density", "program": "our DFT code", "known_error": "In our tests on over 100 crystals, our DFT code's and VASP's mean charges of an element differed by 0.01 e in the median, and by about 0.3 e at most, in perchlorates, where our DFT code's match a calculation with all the electrons."}, "notes": ["Sites are numbered by element in the order of the structure's list, and are given only where an element's atoms differ by 0.05 e or more.", "A Bader charge is not an oxidation state: in a salt it's usually smaller, and in an alloy it also counts how the atoms share the space.", "Our own script averages the atoms' charges, and gives any maximum of the density on a bond between two like atoms of a non-metal or metalloid to those atoms.", "The remaining notes are on the crystal's structure and ground state.", "The gap in r²SCAN+rVV10 is typically 20 to 30% too narrow, by our tests."], "values": {"mean_charges_e": {"Cd": 0.82, "Al": 2.22, "Se": -1.22}, "charges_of_unlike_sites_e": {"Se1": -1.05, "Se2": -1.1, "Se3": -1.31, "Se4": -1.32, "Se5": -1.31}, "mean_basin_volumes_Å3": {"Cd": 21.2, "Al": 6.3, "Se": 35.4}}, "structure": {"cell": {"a": 7.046, "b": 6.576, "c": 10.602, "beta": 109.27}, "sites": [["Cd", "2a", 0.0665, 0, 0.3247], ["Cd", "2a", 0.1588, 0.517, 0.1244], ["Al", "2a", 0.3474, 0.5187, 0.5083], ["Al", "2a", 0.4717, 0.011, 0.1009], ["Se", "2a", 0.0511, 0.602, 0.3308], ["Se", "2a", 0.1438, 0.1104, 0.1012], ["Se", "2a", 0.2931, 0.659, 0.7043], ["Se", "2a", 0.3608, 0.1523, 0.5285], ["Se", "2a", 0.502, 0.6466, 0.1022]], "relaxed_in": "r²SCAN+rVV10", "starting_structure": "a guess, made by putting other elements into another crystal's structure, and relaxing or resizing it with learned potentials"}, "ground_state": {"method": "r²SCAN+rVV10", "program": "our DFT code", "energy_above_hull_meV_per_atom": 4, "magnetic_order": "none"}, "run_times": {"this_property": ["Our DFT code, r²SCAN+rVV10 single point with Bader charges (18 atoms, 90 k-points): 44 s on 16 vCPUs (Intel Xeon)."]}}